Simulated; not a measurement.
{"series": "Pairs of a vacancy of N with a defect on a site of Ga in wurtzite GaN, at the charge +1", "what_changes": "the partner", "about": "These values are gathered from the members' own records, and the series may have further members that aren't given here. A pair of members is compared in the methods that have both. The methods disagree on it if two put it in opposite orders, each by more than any stated margin, and it's otherwise too close to tell if one is within that margin. Signs are counted likewise. A percentage is null where the mean size is within the margin. Agreement between methods doesn't show that they're right.", "quantities": [{"quantity": "the relaxation volume with the Fermi level tied to the conduction band's edge, in Å³", "methods_and_checks": ["Plane-wave PAW DFT, from supercells' stresses, with each method on its own lattice. Against measurements, and as a share of their mean size, HSE06 missed the volumes of 12 dopants in Si, Ge, GaAs and diamond by 20% on average, the pressure shifts of 16 levels in Si, Ge, GaAs and InP by 19%, and the traceless dipoles of 6 defects in Si and diamond by 26%, with every clear sign right. Most of those levels' shifts are largely the band's own. No other host was checked, and so no oxide or nitride."], "members": [{"member": "B on a site of Ga", "HSE06": -5.6, "DD-r²SCAN": -5.6, "r²SCAN": -5.9}, {"member": "Ca on a site of Ga", "HSE06": 17.4, "DD-r²SCAN": 17.0, "r²SCAN": 16.7}, {"member": "Fe on a site of Ga", "HSE06": 5.7, "DD-r²SCAN": 5.5, "r²SCAN": 5.0}, {"member": "Ge on a site of Ga", "HSE06": 5.6, "DD-r²SCAN": 5.2, "r²SCAN": 5.3}, {"member": "In on a site of Ga", "HSE06": 10.9, "DD-r²SCAN": 10.6, "r²SCAN": 10.5}, {"member": "Li on a site of Ga", "HSE06": 14.5, "DD-r²SCAN": 14.1, "r²SCAN": 13.9}, {"member": "Mn on a site of Ga", "HSE06": 5.4, "DD-r²SCAN": 5.3, "r²SCAN": 4.7}, {"member": "Sc on a site of Ga", "HSE06": 9.2, "DD-r²SCAN": 9.0, "r²SCAN": 8.7}, {"member": "Sn on a site of Ga", "HSE06": 11.1, "DD-r²SCAN": 10.8, "r²SCAN": 11.0}], "agreement": {"margin": 0.7, "all methods": {"on_each_member's_sign": {"agree": 9, "disagree": 0}, "on_each_pair's_order": {"agree": 32, "disagree": 0, "too_close_to_tell": 4}}, "DD-r²SCAN against HSE06": {"on_each_member's_sign": {"agree": 9, "disagree": 0}, "on_each_pair's_order": {"agree": 32, "disagree": 0, "too_close_to_tell": 4}, "mean_difference": -0.256, "mean_absolute_difference_as_percent_of_the_mean_size": 2.7, "mean_absolute_difference_in_changes_between_members_as_percent_of_their_mean_size": 2.2}, "r²SCAN against HSE06": {"on_each_member's_sign": {"agree": 9, "disagree": 0}, "on_each_pair's_order": {"agree": 32, "disagree": 0, "too_close_to_tell": 4}, "mean_difference": -0.478, "mean_absolute_difference_as_percent_of_the_mean_size": 5.0, "mean_absolute_difference_in_changes_between_members_as_percent_of_their_mean_size": 3.4}}}]}